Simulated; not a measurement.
{"reaction": "MoO2Cl2 + HI → MoO2ClI + HCl", "what": "Protolysis in the gas: the I of HI takes the place of Cl on Mo, and that leaves with its H.", "about": "One reaction of two uncharged molecules in the gas. The first is a precursor for atomic layer or chemical vapour deposition, a fragment of one or the product of its earlier exchanges, and the other a co-reactant, etchant, by-product or radical that it may meet. Such reactions run where doses overlap, and are only analogues of those on a surface. The reaction was listed by rule, so the same pair may react faster in another way, and its molecules may never have been made. Each is taken as a monomer, though some, such as BH3 and many of Al's, dimerise. Formulas show which atoms are joined, and no multiple bonds.", "method": {"program": "PySCF 2.15.1, in Gaussian basis sets with density fitting. Elements beyond Kr have scalar-relativistic core potentials, and lighter ones no relativity.", "search": "The learned potential OrbMol-v2 searched each molecule's shapes, conformers and spins. It sought the path from random guesses with the bonds half made, and by drawing the free molecules together, and followed each saddle down on both sides. Isomers of one complex are taken to interconvert freely.", "structures": "The lowest few forms of each molecule and the lowest path's saddles were relaxed in ωB97X-D3(BJ), in def2-TZVP with def2-SVP on C and H. So were that path's intermediates, and the reactants' complex and the deepest one where the potential binds them by over 34 kJ/mol, in one whole spin. That functional also gave the harmonic vibrations (by finite differences), the dipoles, the Mayer bond orders and the Hirshfeld charges, whose free atoms are spherical, spin-restricted Hartree–Fock ones.", "energies": "Single points on those structures in def2-TZVPD, with no counterpoise correction. ωB97M-V is the main method, and each molecule has the spin that is lowest in it. Open shells are unrestricted, and so is a singlet saddle, pair's complex or molecule with a partly filled d shell, where ωB97X-D3(BJ) finds that lower. Those states were tested for stability only in that functional, from which the others start. The d⁰ molecules of Cr, Ru and Os were tested too, unless a doubt says otherwise, but are taken as open shells only where all four functionals prefer that by 8 kJ/mol or more, since exact exchange favours it. Other singlet molecules are restricted and untested. r²SCAN has no exact exchange, and usually puts barriers too low. Spin–orbit coupling is left out, but for the levels of free O, OH and halogen atoms, which are from separate first-order PBE0 runs in our DFT code.", "CCSD(T)": "On restricted Hartree–Fock orbitals with a frozen core, in def2-TZVPP, plus MP2's change on going to def2-QZVPP. It isn't extrapolated to a complete basis. Transition metals' outer s and p shells, and the d shells of Ga to Br and In to I, are correlated in these valence bases with no counterpoise correction, which overbinds their saddles and complexes (by up to 26 kJ/mol, or 39%, in a few tests in MP2).", "thermal_terms": "Ideal gases at 1 bar, of rigid rotors with unscaled harmonic vibrations, each in one conformer. The entropy of modes under about 100 cm⁻¹ is damped by Grimme's formula. All the methods share these terms.", "rates": "Transition-state theory from the free reactants over each saddle, with Eckart's tunnelling. That is in series with their meeting, as hard spheres 5 Å across, and with the products' parting, by detailed balance with such a meeting (or for a single product, with its falling apart at kT/h). They're forward rates, in the limit of high pressure, with any complex in a steady state. An error of 10 kJ/mol changes one eightfold at 300 °C. The shared entropies' error can be tenfold too, and isn't in the spread."}, "known_errors": ["Against measurements on small molecules, ωB97M-V missed three of our five marks. Its reaction enthalpies are off by 7 kJ/mol on average (8%) in 27 cases with no transition metal, which passed, and by 20 (24%) in 14 with one, which missed. Its 16 rates of abstraction are off threefold on average, which passed. Its 12 other rates are off twentyfold, and their changes between like cases by 106%, which missed. The worst are its only two of transition metals: Ti(NMe2)4 with NH3 is ten million times too slow, for no known reason, and Fe(CO)4 with H2, which changes spin, 20,000 times too fast. Its 20 activation energies are off by 7 kJ/mol (42%), which missed. In that order CCSD(T), which lacks that Ti case, is off by 6%, 16%, elevenfold, eightfold and 21%. Four more cases have no calculated rate. Nearly all the rates are of silanes and germanes, and none is of Mo, W, Ru, Rh or Ir, nor of an exchange between centres, a silylation, an addition to an oxo or a transfer of O.", "In 47 random cases with a rate, most of them small, a separate search from other random starts gave one over ten times higher in 1 (2%), by 300,000 times, and over ten times lower in 2.", "DFT refines only the potential's lowest saddle for a stage, unless that fails. "], "molecules": {"MoO2Cl2": {"spin": "singlet", "reacting_bonds": ["Mo–Cl 2.24 Å, order 1.00"], "charges_e": ["Mo +0.89"], "dipole_D": 1.02, "symmetry_number": 2}, "HI": {"spin": "singlet", "reacting_bonds": ["H–I 1.61 Å, order 0.99"], "dipole_D": 0.51, "symmetry_number": 1}, "MoO2ClI": {"spin": "singlet", "reacting_bonds": ["Mo–I 2.57 Å, order 1.12"], "charges_e": ["Mo +0.82"], "dipole_D": 1.51, "symmetry_number": 1}, "HCl": {"spin": "singlet", "reacting_bonds": ["H–Cl 1.28 Å, order 0.99"], "dipole_D": 1.26, "symmetry_number": 1}}, "reaction_enthalpy_at_298_K_kJ_mol": {"ωB97M-V": 2.2, "PW6B95-D3(BJ)": -3.1, "PBE0-D3(BJ)": -3.2, "r²SCAN-D4": 1.1, "CCSD(T)": -6.7, "range": "8.9 kJ/mol, of values near zero", "signs": "differ"}, "of_which_zero_point_kJ_mol": 2.0, "reaction_entropy_at_298_K_J_mol_K": 4.5, "ωB97M-V_reaction_free_energy_at_1_bar_kJ_mol": {"100 °C": 0.7, "200 °C": 0.4, "300 °C": 0.1, "400 °C": -0.2}, "paths": [{"whole_spin": "singlet", "tries": 192, "path": "The lowest found. A lower one may exist.", "stages": [{"saddle_between": "the reactants' complex and the products' complex, by descents in DFT", "imaginary_mode_cm-1": "618i", "enthalpy_over_the_free_reactants_at_298_K_kJ_mol": {"ωB97M-V": 63.1, "PW6B95-D3(BJ)": 53.6, "PBE0-D3(BJ)": 44.9, "r²SCAN-D4": 45.5, "CCSD(T)": 50.2, "range": "18.2 kJ/mol, 35% of their mean size", "signs": "agree"}, "of_which_zero_point_kJ_mol": -2.2, "entropy_at_298_K_J_mol_K": -144.7, "parting": ["Mo–Cl 2.48 Å, order 0.66", "H–I 1.77 Å, order 0.62"], "forming": ["Mo–I 2.86 Å, order 0.63", "H–Cl 1.69 Å, order 0.31"], "charge_on_the_first_reactants_atoms_e": -0.11, "structure_Å": "Mo 0.00 0.00 0.00; Cl -1.57 1.23 1.47; Cl -1.76 -0.07 -1.43; O 1.19 0.71 -0.91; O 0.40 -1.60 0.18; I 1.48 0.61 2.37; H -0.18 1.21 2.43"}]}], "rates": {"°C": [100, 200, 300, 400], "log10_rate_constant_cm3_per_molecule_and_s": {"ωB97M-V": [-22.7, -20.7, -19.4, -18.4], "PW6B95-D3(BJ)": [-21.4, -19.7, -18.5, -17.7], "PBE0-D3(BJ)": [-20.2, -18.7, -17.7, -17.0], "r²SCAN-D4": [-20.3, -18.8, -17.8, -17.1], "CCSD(T)": [-20.9, -19.3, -18.2, -17.4], "range": [2.5, 2.0, 1.7, 1.4]}, "ωB97M-V_log10_chance_per_collision": [-13.1, -11.2, -9.9, -9.0], "ωB97M-V_limited_at_300_°C_by": "a saddle", "ωB97M-V_tunnelling_factor_at_the_highest_saddle": [1.3, 1.2, 1.1, 1.1]}, "run_times": ["search over shapes, conformers and spins, with the learned potential OrbMol-v2, 4 runs (2 to 5 atoms): 7 to 24 s each on 4 vCPUs (AMD EPYC, Intel Xeon).", "ωB97X-D3(BJ) relaxations and vibrations, and single points in four functionals, in PySCF, 2 runs (5 atoms): 182 to 254 s each on 8 vCPUs (AMD EPYC, Intel Xeon).", "ωB97X-D3(BJ) relaxations and vibrations, and single points in four functionals, in PySCF, 2 runs (2 atoms): 8 to 11 s each on 4 vCPUs (AMD EPYC).", "search for a reaction's path, with the learned potential OrbMol-v2, 2 runs (7 atoms): 113 to 329 s each on 16 vCPUs (AMD EPYC).", "ωB97X-D3(BJ) saddle search and vibrations, and single points in four functionals, in PySCF (7 atoms): 1,028 s on 8 vCPUs (AMD EPYC).", "CCSD(T) in a triple-zeta basis, and MP2 in that and a quadruple-zeta one, in PySCF (7 atoms): 1,126 s on 16 vCPUs (AMD EPYC).", "CCSD(T) in a triple-zeta basis, and MP2 in that and a quadruple-zeta one, in PySCF, 2 runs (5 atoms): 304 to 603 s each on 8 vCPUs (AMD EPYC).", "CCSD(T) in a triple-zeta basis, and MP2 in that and a quadruple-zeta one, in PySCF, 2 runs (2 atoms): 4 to 5 s each on 4 vCPUs (AMD EPYC)."]}